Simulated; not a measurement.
{"material": "I4/mmm Pt₂Si(112) on Pmc2₁ InGaN₂(100) [wurtzite (11-20)]", "family": "metals on semiconductors and insulators", "design": {"substrate": "InGaN2", "film": "Pt2Si", "fit": 1}, "method": "One abrupt interface between two stoichiometric slabs in vacuum, at 0 K, with the film strained to the substrate. Indices are on the axes of each space group's standard setting. Each crystal was relaxed beforehand in r²SCAN+rVV10 in VASP. The learned potential PET-MAD ranked its faces and endings, and with D3 chose the arrangement, and but for magnetic metals and some other magnets set the film's thinning and inner displacements and each slab's far face, which DFT holds as they are. r²SCAN+rVV10 in our DFT code (PAW, 480 eV, dipole correction) relaxed up to 6 Å on each side of the interface, and the same atoms of each slab alone, for up to three pairs of endings. The values are those of the pair with the highest work of separation less the cost of its two cuts, which is the potential's less what the bare slabs gain in DFT. Band edges are those of the unstrained bulk crystals in HSE06, plus any spin–orbit shift from r²SCAN in VASP, lined up by the atoms' potentials in each slab's middle, and followed to the interface along any field there.", "check_against_measurements": {"summary": "The barriers were compared with published measurements on 249 pairs, whatever face was measured and with a pair's two barriers related by its measured gap, and were 0.45 eV off for electrons and 0.53 for holes (root mean square), with the largest misses on wide gaps. Their differences between two substrates under one metal beat predicting none, though for electrons only narrowly without the gaps of over 5 eV, but those between two metals on one substrate didn't: they were 0.44 eV off against 0.38, though 70% of those measured at 0.2 eV or more had the right sign. The works were compared with those of 62 pairs, mostly from liquid drops on ceramics or glass and then raised by 28% (the median by which the solid metals' calculated surface energies exceed their liquids' measured surface tensions), and were 0.76 J/m² too high on average, most of all on nitrides, SiC and diamond, and their differences were worse than predicting none (1.04 against 0.54 J/m²). The dipole is unchecked. Where two metals' barriers were calculated to differ by 0.65 eV or more, the measured difference was typically a third of that, so a ranking of metals is the calculation's, and may not hold in real contacts. The 25 electron barriers that were calculated at 0.6 eV or less, with 1.5 eV or more for holes, were 0.5 eV too low on average. About a fifth of the library was added after this comparison: most of its magnets, ordered alloys and semimetals, every crystal of over 24 atoms, and those with Pr, Nd or a noble gas. Eleven electron barriers with those metals, seven of them Cr's, were then 0.77 eV off, or 0.43 without Cr on BN, which was 2.2 eV too low. Three more were stopped unfinished.", "properties": {"electron barrier": {"bar": "missed, with an error in a change of substrate of 0.63 eV, against a bar of 0.40 and 1.31 for predicting no change", "least_change_taken_as_resolved": "0.65 eV"}, "hole barrier": {"bar": "missed, with an error in a change of substrate of 0.80 eV, against a bar of 0.40 and 1.71 for predicting no change", "least_change_taken_as_resolved": "0.8 eV"}}, "failed": {"a barrier's change between two metals on one substrate": "an error of 0.44 eV, against a bar of 0.40 and 0.38 for predicting no change", "work of separation": "an error in a change of 1.04 J/m², against a bar of 0.45 and 0.54 for predicting no change"}}, "known_limit": "Against measurements of liquid metals on crystals with a gap, this method's works of separation did worse than predicting no change. They are those of ideal, clean faces, and can be many times the measured ones, above all on diamond, SiC and nitrides.", "warnings": ["Under this face, InGaN₂'s ordered cell has planes with unlike shares of In and Ga, where a random alloy's are alike. So its bare levels and the values belong to this ordering and ending, and needn't be the alloy's.", "InGaN₂ is a small ordered cell, which stands for a crystal whose mixed atoms are usually disordered. Its gap and band edges may differ from a random one's by a few tenths of an eV.", "Nothing tests how far the two crystals would react in time, or whether this interface could be grown. Other faces, endings or oxygen contents can give very different values."], "caution": "Some of these results are doubtful; see the notes after them.", "substrate": {"formula": "InGaN2", "space_group": "Pmc2_1", "lattice_lengths_A": [3.341, 5.848, 5.45], "face": "(100)", "cells_in_the_ending": 1, "outer_planes_before_relaxing": "In₂N₂, Ga₂N₂ at 1.7 Å", "on_the_relaxed_bare_face": "each element's outermost atom lies at a depth of 0.0 Å for N, 0.1 Å for In and 1.6 Å for Ga", "hse06_gap_eV": 1.59, "r2scan_rvv10_gap_without_spin_orbit_coupling_eV": 0.82, "spin_orbit_coupling_included": true, "bare_ionisation_energy_eV": 5.53, "bare_electron_affinity_eV": 3.94}, "film": {"formula": "Pt2Si", "space_group": "I4/mmm", "lattice_lengths_A": [3.938, 3.938, 5.954], "face": "(112)", "cells_in_the_ending": 1, "outer_planes_before_relaxing": "Pt₂Si, Pt₂Si at 2.0 Å", "on_the_relaxed_bare_face": "each element's outermost atom lies at a depth of 0.0 Å for Si and 0.1 Å for Pt", "note": "The lattice lengths are the unstrained crystal's, and the bare levels the strained film's.", "bare_work_function_eV": 5.38}, "fit": "3 cells of Pt₂Si(112) on 2 of InGaN₂(100), with [1-10] along [001], in 63.7 Å² and 166 atoms; the film is strained by −2.1% and −4.3% in the plane and +3.5% along its normal", "values": {"electron_barrier_eV": 0.22, "hole_barrier_eV": 1.37, "work_of_separation_J_per_m2": 2.08, "shortest_distance_across_A": 1.75, "interface_dipole_eV": 1.22}, "standard_errors": {"electron_barrier_eV": 0.2, "hole_barrier_eV": 0.2, "interface_dipole_eV": 0.2}, "definitions": {"electron_barrier_eV": "The substrate's conduction edge less the Fermi level.", "hole_barrier_eV": "The Fermi level less the substrate's valence edge.", "work_of_separation_J_per_m2": "The energy to part the interface into two relaxed slabs, with the film still strained.", "shortest_distance_across_A": "The shortest distance between an atom of the substrate and one of the film.", "interface_dipole_eV": "How far joining raises the film's levels against the substrate's, from where a common vacuum level puts them.", "standard_errors": "Rough allowances for tied endings, a field in a slab, charge in r²SCAN's bands or a semimetal's gap on the k-mesh. They aren't statistical, and leave out the method's own error."}, "search": ["the learned potential PET-MAD, with D3's dispersion, relaxed 32 placings of 2 pairs of endings, and has a work of separation of 2.22 J/m² for this one", "InGaN₂ ends, before relaxing and in one cell of its face, in In₂N₂, Ga₂N₂ at 1.7 Å", "Pt₂Si ends, before relaxing and in one cell of its face, in Pt₂Si, Pt₂Si at 2.0 Å", "InGaN₂'s indices are on its ordered cell's axes, and its (100) is the (11-20) face of its parent wurtzite"], "other_endings": ["in the same DFT with InGaN₂ ending in Ga₂N₂, In₂N₂ at 1.7 Å, which ranks 0.13 J/m² behind: electron barrier −0.12 eV, hole barrier 1.71 eV, dipole +0.38 eV and work of separation 1.97 J/m², with a bare ionisation energy of 6.71 eV for InGaN₂ and Si–N nearest across (its joined cell's furthest atom, of Si, moved 1.09 Å; less sure, for charge in r²SCAN's own bands and a negative barrier)"], "bonding": "shortest distance across 1.75 Å (Si–N, the film's atom first); contacts within 1.17 times their covalent radii and 0.7 Å of both atoms' shortest: Si–N 1.6 per nm² at 1.75 Å, Pt–N 4.7 per nm² at 2.17–2.29 Å, Pt–In 6.3 per nm² at 2.61–2.78 Å, Si–In 3.1 per nm² at 2.78–2.86 Å", "structure": {"cell_A": [[5.45, 0.0, 0.0], [0.0, 11.697, 0.0], [0.0, 0.0, 48.0]], "symbols": "Ga Ga N N In In N N Ga Ga N N In In N N Ga Ga N N In In N N Ga Ga N N In In N N Ga Ga N N In In N N Ga Ga N N In In N N Ga Ga N N In In N N Ga Ga N N In In N N Ga Ga N N In In N N Ga Ga N N In In N N Ga Ga N N In In N N Ga Ga N N In In N N Ga Ga N N In In N N Ga Ga N N In In N N Pt Pt Si Pt Pt Si Pt Pt Si Pt Pt Si Pt Pt Si Pt Pt Si Pt Pt Si Pt Pt Si Pt Pt Si Pt Pt Si Pt Pt Si Pt Pt Si Pt Pt Si Pt Pt Si Pt Pt Si Pt Pt Si Pt Pt Si Pt Pt Si", "substrate_atoms": 112, "positions_from_the_learned_potential_A": [[2.82, 3.64, 7.09], [0.09, 2.21, 7.09], [4.62, 3.78, 6.76], [1.89, 2.07, 6.77], [5.43, 4.88, 8.4], [2.7, 0.97, 8.4], [2.15, 4.76, 8.51], [4.87, 1.09, 8.51], [2.74, 3.85, 10.18], [0.01, 2.0, 10.18], [4.68, 3.78, 10.13], [1.96, 2.07, 10.13], [0.0, 4.84, 11.81], [2.73, 1.01, 11.81], [2.17, 4.77, 11.81], [4.9, 1.08, 11.81], [2.73, 3.86, 13.48], [0.01, 1.99, 13.48], [4.68, 3.76, 13.48], [1.95, 2.09, 13.48], [0.0, 4.84, 15.15], [2.73, 1.01, 15.15], [2.17, 4.77, 15.15], [4.9, 1.08, 15.15], [2.73, 3.86, 16.82], [0.01, 1.99, 16.82], [4.68, 3.76, 16.82], [1.95, 2.09, 16.82], [0.0, 4.84, 18.5], [2.73, 1.01, 18.5], [2.17, 4.77, 18.5], [4.9, 1.08, 18.5], [2.73, 3.86, 20.17], [0.01, 1.99, 20.17], [4.68, 3.76, 20.17], [1.95, 2.09, 20.17], [0.0, 4.84, 21.84], [2.73, 1.01, 21.84], [2.17, 4.77, 21.84], [4.9, 1.08, 21.84], [2.73, 3.86, 23.51], [0.01, 1.99, 23.51], [4.68, 3.76, 23.51], [1.95, 2.09, 23.51], [0.01, 4.81, 25.19], [2.71, 1.04, 25.21], [2.18, 4.73, 25.18], [4.88, 1.12, 25.19], [2.73, 3.87, 26.89], [5.42, 2.0, 26.87], [4.68, 3.79, 26.92], [1.91, 2.08, 26.93], [5.44, 4.89, 28.58], [2.58, 0.82, 28.54], [2.19, 4.94, 28.41], [4.74, 1.02, 28.41], [2.82, 9.48, 7.09], [0.09, 8.06, 7.09], [4.62, 9.63, 6.76], [1.89, 7.91, 6.77], [5.43, 10.72, 8.4], [2.7, 6.82, 8.4], [2.15, 10.61, 8.51], [4.87, 6.94, 8.51], [2.74, 9.7, 10.18], [0.01, 7.85, 10.18], [4.68, 9.63, 10.13], [1.96, 7.92, 10.13], [0.0, 10.69, 11.81], [2.73, 6.86, 11.81], [2.17, 10.62, 11.81], [4.9, 6.93, 11.81], [2.73, 9.71, 13.48], [0.01, 7.84, 13.48], [4.68, 9.61, 13.48], [1.95, 7.93, 13.48], [0.0, 10.69, 15.15], [2.73, 6.86, 15.15], [2.17, 10.62, 15.15], [4.9, 6.93, 15.15], [2.73, 9.71, 16.82], [0.01, 7.84, 16.82], [4.68, 9.61, 16.82], [1.95, 7.93, 16.82], [0.0, 10.69, 18.5], [2.73, 6.86, 18.5], [2.17, 10.62, 18.5], [4.9, 6.93, 18.5], [2.73, 9.71, 20.17], [0.01, 7.84, 20.17], [4.68, 9.61, 20.17], [1.95, 7.93, 20.17], [0.0, 10.69, 21.84], [2.73, 6.86, 21.84], [2.17, 10.62, 21.84], [4.9, 6.93, 21.84], [2.73, 9.71, 23.51], [0.01, 7.84, 23.51], [4.68, 9.61, 23.51], [1.95, 7.93, 23.51], [5.44, 10.73, 25.15], [2.73, 6.81, 25.15], [2.16, 10.65, 25.15], [4.9, 6.89, 25.13], [2.69, 9.67, 26.77], [0.03, 7.88, 26.7], [4.64, 9.61, 26.78], [1.96, 7.9, 26.79], [5.32, 10.61, 28.52], [2.74, 7.02, 28.62], [2.06, 10.41, 28.46], [4.95, 7.04, 28.37], [1.9, 11.5, 41.16], [4.63, 11.5, 41.17], [3.26, 1.76, 41.24], [4.6, 1.73, 39.09], [1.9, 1.73, 39.09], [0.53, 11.47, 39.18], [1.87, 11.42, 37.02], [4.63, 11.42, 37.02], [3.25, 1.67, 37.04], [4.6, 1.66, 34.97], [1.9, 1.65, 34.99], [0.54, 11.37, 35.0], [1.79, 11.38, 32.94], [4.49, 11.28, 33.08], [3.34, 1.6, 32.83], [4.61, 2.01, 30.36], [1.92, 1.63, 30.93], [0.25, 0.02, 31.12], [1.9, 3.71, 41.16], [4.63, 3.71, 41.17], [3.26, 5.66, 41.24], [4.6, 5.63, 39.09], [1.9, 5.63, 39.09], [0.53, 3.67, 39.18], [1.87, 3.62, 37.02], [4.63, 3.62, 37.02], [3.25, 5.57, 37.04], [4.58, 5.56, 34.9], [1.91, 5.6, 34.92], [0.53, 3.63, 34.96], [1.99, 3.61, 33.01], [4.7, 3.56, 32.86], [3.28, 5.6, 32.59], [5.37, 5.77, 31.24], [2.87, 4.47, 30.42], [0.75, 3.63, 30.94], [1.9, 7.6, 41.16], [4.63, 7.61, 41.17], [3.26, 9.56, 41.24], [4.6, 9.53, 39.09], [1.9, 9.52, 39.09], [0.53, 7.57, 39.18], [1.87, 7.52, 37.02], [4.63, 7.52, 37.02], [3.25, 9.47, 37.04], [4.62, 9.42, 35.05], [1.95, 9.41, 34.91], [0.53, 7.51, 34.88], [1.73, 7.39, 32.65], [4.49, 7.63, 32.96], [2.97, 9.4, 32.51], [4.77, 9.56, 30.91], [2.04, 9.07, 30.24], [0.11, 7.65, 29.88]], "relaxed_positions_A": [[2.82, 3.64, 7.09], [0.09, 2.21, 7.09], [4.62, 3.78, 6.76], [1.89, 2.07, 6.77], [5.43, 4.88, 8.4], [2.7, 0.97, 8.4], [2.15, 4.76, 8.51], [4.87, 1.09, 8.51], [2.74, 3.85, 10.18], [0.01, 2.0, 10.18], [4.68, 3.78, 10.13], [1.96, 2.07, 10.13], [0.0, 4.84, 11.81], [2.73, 1.01, 11.81], [2.17, 4.77, 11.81], [4.9, 1.08, 11.81], [2.73, 3.86, 13.48], [0.01, 1.99, 13.48], [4.68, 3.76, 13.48], [1.95, 2.09, 13.48], [0.0, 4.84, 15.15], [2.73, 1.01, 15.15], [2.17, 4.77, 15.15], [4.9, 1.08, 15.15], [2.73, 3.86, 16.82], [0.01, 1.99, 16.82], [4.68, 3.76, 16.82], [1.95, 2.09, 16.82], [0.0, 4.84, 18.5], [2.73, 1.01, 18.5], [2.17, 4.77, 18.5], [4.9, 1.08, 18.5], [2.73, 3.86, 20.17], [0.01, 1.99, 20.17], [4.68, 3.76, 20.17], [1.95, 2.09, 20.17], [0.0, 4.84, 21.84], [2.73, 1.01, 21.84], [2.17, 4.77, 21.84], [4.9, 1.08, 21.84], [2.73, 3.86, 23.51], [0.01, 1.99, 23.51], [4.68, 3.76, 23.51], [1.95, 2.09, 23.51], [0.01, 4.81, 25.19], [2.7, 1.05, 25.22], [2.17, 4.73, 25.18], [4.87, 1.12, 25.18], [2.73, 3.87, 26.9], [5.41, 2.01, 26.88], [4.68, 3.8, 26.92], [1.91, 2.09, 26.93], [5.42, 4.89, 28.59], [2.57, 0.82, 28.55], [2.18, 4.95, 28.42], [4.72, 1.02, 28.4], [2.82, 9.48, 7.09], [0.09, 8.06, 7.09], [4.62, 9.63, 6.76], [1.89, 7.91, 6.77], [5.43, 10.72, 8.4], [2.7, 6.82, 8.4], [2.15, 10.61, 8.51], [4.87, 6.94, 8.51], [2.74, 9.7, 10.18], [0.01, 7.85, 10.18], [4.68, 9.63, 10.13], [1.96, 7.92, 10.13], [0.0, 10.69, 11.81], [2.73, 6.86, 11.81], [2.17, 10.62, 11.81], [4.9, 6.93, 11.81], [2.73, 9.71, 13.48], [0.01, 7.84, 13.48], [4.68, 9.61, 13.48], [1.95, 7.93, 13.48], [0.0, 10.69, 15.15], [2.73, 6.86, 15.15], [2.17, 10.62, 15.15], [4.9, 6.93, 15.15], [2.73, 9.71, 16.82], [0.01, 7.84, 16.82], [4.68, 9.61, 16.82], [1.95, 7.93, 16.82], [0.0, 10.69, 18.5], [2.73, 6.86, 18.5], [2.17, 10.62, 18.5], [4.9, 6.93, 18.5], [2.73, 9.71, 20.17], [0.01, 7.84, 20.17], [4.68, 9.61, 20.17], [1.95, 7.93, 20.17], [0.0, 10.69, 21.84], [2.73, 6.86, 21.84], [2.17, 10.62, 21.84], [4.9, 6.93, 21.84], [2.73, 9.71, 23.51], [0.01, 7.84, 23.51], [4.68, 9.61, 23.51], [1.95, 7.93, 23.51], [5.43, 10.74, 25.16], [2.73, 6.81, 25.16], [2.15, 10.65, 25.14], [4.9, 6.9, 25.13], [2.69, 9.68, 26.77], [0.03, 7.88, 26.7], [4.64, 9.62, 26.79], [1.96, 7.9, 26.79], [5.31, 10.61, 28.53], [2.73, 7.03, 28.61], [2.04, 10.43, 28.44], [4.92, 7.04, 28.36], [1.9, 11.46, 41.16], [4.63, 11.46, 41.17], [3.27, 1.71, 41.24], [4.61, 1.68, 39.09], [1.91, 1.68, 39.09], [0.54, 11.42, 39.18], [1.88, 11.38, 37.03], [4.64, 11.38, 37.03], [3.26, 1.63, 37.04], [4.62, 1.62, 34.97], [1.92, 1.62, 34.97], [0.56, 11.33, 35.0], [1.79, 11.35, 32.92], [4.49, 11.25, 33.09], [3.38, 1.57, 32.82], [4.63, 2.04, 30.36], [1.93, 1.62, 30.95], [0.22, 0.04, 31.14], [1.9, 3.66, 41.16], [4.63, 3.66, 41.17], [3.27, 5.61, 41.24], [4.61, 5.58, 39.09], [1.91, 5.58, 39.09], [0.54, 3.63, 39.18], [1.88, 3.58, 37.03], [4.64, 3.58, 37.03], [3.26, 5.53, 37.04], [4.59, 5.52, 34.9], [1.92, 5.56, 34.92], [0.54, 3.59, 34.96], [2.01, 3.57, 33.01], [4.71, 3.55, 32.85], [3.28, 5.57, 32.6], [5.34, 5.77, 31.22], [2.93, 4.41, 30.39], [0.78, 3.65, 30.94], [1.9, 7.56, 41.16], [4.63, 7.56, 41.17], [3.27, 9.51, 41.24], [4.61, 9.48, 39.09], [1.91, 9.48, 39.09], [0.54, 7.53, 39.18], [1.88, 7.48, 37.03], [4.64, 7.48, 37.03], [3.26, 9.42, 37.04], [4.62, 9.39, 35.05], [1.95, 9.38, 34.89], [0.54, 7.47, 34.89], [1.73, 7.35, 32.66], [4.49, 7.6, 32.97], [2.96, 9.36, 32.54], [4.75, 9.55, 30.94], [2.03, 9.03, 30.26], [0.08, 7.66, 29.89]], "largest_force_eV_per_A": 0.017}, "notes_on_the_results": {"warnings": ["The Fermi level has reached r²SCAN's own conduction band, whose carriers hold it back, so the barriers are less sure. The edges are read just behind the relaxed atoms.", "The joined cell has rearranged, moving an atom of Pt in Pt₂Si by 1.3 Å, and another search could end elsewhere.", "The crystals have begun to react or mix, and the values include that. These atoms have lost at least half of their shortest bonds to their own crystal, and are bonded to the other: 1 Si of Pt₂Si (from Pt to N)."]}, "run_times": ["structure search with the learned potential PET-MAD and D3 (166 atoms): 460 s on 16 vCPUs (AMD EPYC).", "r²SCAN+rVV10 potentials and edges of a bulk crystal in our DFT code (8 atoms): 4 s on 16 vCPUs (AMD EPYC).", "HSE06 band edges of a bulk crystal in our DFT code (8 atoms): 22 s on 16 vCPUs (AMD EPYC).", "r²SCAN+rVV10 relaxation of a slab in our DFT code, 5 runs (54 to 166 atoms): 56 to 509 s each on 16 vCPUs (AMD EPYC).", "r²SCAN+rVV10 single point of a slab in our DFT code, 2 runs (166 atoms): 202 to 274 s each on 60 vCPUs (AMD EPYC, Intel Xeon).", "r²SCAN+rVV10 single point of a slab in our DFT code, 3 runs (54 to 112 atoms): 78 to 142 s each on 16 vCPUs (AMD EPYC)."]}